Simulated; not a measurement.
{"formula": "AuIn5Se8", "space_group": "C2", "property": "orbital make-up of the electronic states", "method": {"name": "r²SCAN+rVV10, with Löwdin's projections of the states", "program": "our DFT code", "known_error": "In our tests on 61 crystals, our DFT code and VASP agreed within 0.05 eV on a centre and 1 point on a share nine times in ten, but another choice of orbitals often changes a share by 10 to 60% of itself, and typically moves a centre by 0.1 eV, or by 0.3 for an early metal's d and 0.7 for a metal's p."}, "notes": ["Our DFT code projects the states on free atoms' orbitals, made orthogonal by Löwdin's method, and our own script averages over energy, so counts and shares are approximate.", "A shell's centre is the mean energy of the middle 80% of its filled states, over all its element's atoms, and its marks are the means around their 10% and 90% points. Its count includes its share of the bonds, so a formally empty shell has one too.", "Energies are from the valence-band top, and states are counted down to −12 eV, or −17 for In 5s, In 5p and Se 4p. A shell may have gaps between its marks, so its centre is a mean and needn't be a level. Weight in a distant band can pull a mark far out, and the centre too.", "The shares of the highest filled and the lowest empty state are means over any states that are degenerate with them. Those within 0.3 eV can differ, since a flatter band nearby can outweigh that state.", "The rest of the states lies in shells that aren't named, such as most elements' outer s, or in no orbital, as between the atoms. Most metals' empty p shells aren't projected on, so their neighbours' counts and shares take in part of that weight.", "These states are calculated without spin–orbit coupling, which would split Au 5d, In 5p and Se 4p."], "caution": "Some of these results are doubtful; see the notes after them.", "values": {"filled_shells": {"Au 5d": {"electrons_per_atom": 9.7, "centre_eV": -2.94, "lower_mark_eV": -4.2, "upper_mark_eV": -0.7}, "In 5s": {"electrons_per_atom": 1.0, "centre_eV": -6.54, "lower_mark_eV": -12.7, "upper_mark_eV": -4.0}, "In 5p": {"electrons_per_atom": 1.6, "centre_eV": null, "lower_mark_eV": null, "upper_mark_eV": -2.0}, "Se 4p": {"electrons_per_atom": 4.5, "centre_eV": -3.1, "lower_mark_eV": -5.8, "upper_mark_eV": -1.1}}, "shares_within_0.3_eV_of_the_valence_band_top_percent": {"Se 4p": 67, "Au 5d": 25, "In 5p": 3, "In 5s": 1, "the rest": 4}, "shares_within_0.3_eV_of_the_conduction_band_bottom_percent": {"In 5s": 41, "Se 4p": 36, "In 5p": 4, "Au 5d": 1, "the rest": 18}, "shares_of_the_highest_filled_state_percent": {"Se 4p": 70, "Au 5d": 23, "In 5p": 2, "In 5s": 1, "the rest": 4}, "shares_of_the_lowest_empty_state_percent": {"In 5s": 46, "Se 4p": 31, "In 5p": 2, "the rest": 21}}, "structure": {"cell": {"a": 8.226, "b": 11.602, "c": 8.246, "beta": 90.37}, "sites": [["Au", "2a", 0, 0, 0], ["In", "2a", 0, 0.479, 0], ["In", "2b", 0, 0.489, 0.5], ["In", "2b", 0, 1.0041, 0.5], ["In", "4c", 0.2374, 0.2408, 0.2398], ["Se", "4c", 0.0162, 0.6253, 0.2478], ["Se", "4c", 0.0344, 0.1327, 0.7508], ["Se", "4c", 0.2428, 0.8553, 0.0261], ["Se", "4c", 0.2442, 0.8569, 0.481]], "relaxed_in": "r²SCAN+rVV10", "starting_structure": "a guess, made by putting other elements into another crystal's structure, and relaxing or resizing it with learned potentials"}, "ground_state": {"method": "r²SCAN+rVV10", "program": "our DFT code", "energy_above_hull_meV_per_atom": 25, "magnetic_order": "none"}, "notes_on_the_results": {"notes": ["Part of In 5p lies far down, among the s bands, which pull its lower mark down to −13.4 eV, and can pull its centre too, which comes out at −5.69 eV, so neither is given as a value.", "At the conduction-band bottom the band is so light that few k-points lie near it, so the shares within 0.3 eV of it may be off by 10 points.", "The remaining notes are on the crystal's structure and ground state.", "In r²SCAN+rVV10, a gap as narrow as this crystal's is often half the real one, or less."]}, "run_times": {"this_property": ["Our DFT code, r²SCAN+rVV10 single point with density of states (14 atoms, 100 k-points, 567-point k-mesh for the density of states): 96 s on 16 vCPUs (AMD EPYC)."]}}